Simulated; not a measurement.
{"material": "amorphous Si₆₅Y₂₂La₁₃ oxide", "family": "silicate, aluminate and oxynitride glasses", "design": {"Al": 0, "Mg": 0, "Sr": 0, "La": 13, "Y": 22, "Sc": 0, "Ta": 0, "Ti": 0, "nitrogen": 0}, "nominal_atomic_percent": {"Si": 23.01, "Y": 7.79, "La": 4.6, "O": 64.6}, "method": "One small cell of this glass, which a learned potential quenched from the melt. r²SCAN in the DFT code relaxed the atoms without spin, in a cell whose volume the potential had set, and HSE06 was run on the result. A gap lies between a cell's highest filled and lowest empty levels at Γ, so tail and defect states count. The formation energy is from the elements' crystals and O₂ and N₂ molecules, with no correction. The quench is many orders of magnitude faster than any real melt's, and the glass has no hydrogen or pores, so a deposited film may be denser or lighter. This composition may crystallise or unmix when it is really melted.", "check_against_measurements": "None of these values has been checked against measurements.", "atoms_in_the_cell": {"La": 3, "O": 53, "Si": 19, "Y": 7}, "shows_crystalline_order": false, "formation_energy_ev_per_atom": -3.189, "r2scan_gap_ev": 3.956, "hse06_gap_ev": 5.199, "relaxation": {"converged": true, "steps": 7, "energy_change_ev": -0.127, "largest_force_left_ev_per_angstrom": 0.05}, "structure_from_the_learned_potential": {"cubic_cell_side_angstrom": 10.568, "positions_angstrom": {"La": [[0.995, 5.189, 5.664], [1.08, 6.498, 9.579], [4.285, 2.766, 4.437]], "O": [[4.91, 9.553, 9.61], [7.213, 8.596, 0.276], [2.308, 2.542, 5.92], [9.737, 4.925, 9.335], [4.895, 6.939, 7.278], [3.179, 1.714, 10.241], [9.747, 6.01, 3.93], [6.524, 5.483, 9.929], [0.327, 5.575, 1.519], [2.74, 6.152, 1.539], [9.561, 7.662, 10.016], [5.828, 7.703, 5.03], [9.824, 9.907, 4.344], [6.335, 2.741, 9.326], [0.97, 3.1, 8.787], [9.918, 9.343, 6.892], [10.518, 1.201, 6.184], [5.651, 0.644, 4.53], [7.647, 8.764, 3.487], [8.312, 0.765, 2.903], [1.951, 3.652, 1.038], [7.652, 7.157, 6.467], [1.543, 8.562, 8.28], [6.798, 8.202, 8.387], [4.424, 3.95, 0.594], [5.983, 0.178, 1.765], [4.026, 4.81, 5.681], [1.345, 8.044, 5.59], [2.312, 0.693, 7.609], [5.923, 9.632, 6.654], [8.701, 4.233, 2.273], [9.448, 9.254, 1.669], [8.029, 0.551, 5.971], [8.541, 6.782, 1.695], [4.408, 7.911, 1.903], [8.861, 2.364, 8.722], [5.961, 1.906, 6.665], [7.249, 4.573, 7.666], [7.886, 1.794, 0.608], [6.335, 5.333, 2.781], [4.675, 4.445, 8.235], [7.29, 0.195, 9.17], [3.593, 2.14, 2.418], [1.855, 4.596, 3.576], [3.747, 9.013, 4.657], [2.23, 8.391, 0.361], [1.802, 0.018, 4.958], [2.509, 5.567, 7.653], [6.533, 2.673, 2.669], [7.504, 4.127, 4.663], [9.913, 3.924, 6.888], [10.462, 6.798, 7.362], [1.888, 8.417, 3.019]], "Si": [[7.091, 1.285, 1.945], [1.61, 1.083, 6.179], [4.067, 5.561, 7.097], [2.2, 9.034, 4.549], [9.551, 10.499, 5.829], [7.286, 4.037, 3.064], [9.521, 5.651, 2.369], [1.749, 4.894, 2.024], [6.144, 7.939, 6.68], [8.715, 8.124, 0.734], [6.199, 4.303, 8.865], [8.805, 9.801, 3.077], [6.306, 0.468, 5.99], [7.591, 1.734, 9.606], [3.375, 2.758, 0.949], [0.562, 8.246, 7.042], [2.789, 7.846, 1.769], [10.046, 3.575, 8.506], [6.487, 9.34, 9.519]], "Y": [[5.192, 5.876, 1.045], [5.437, 9.291, 3.397], [7.57, 6.686, 4.389], [2.958, 2.796, 8.299], [7.977, 2.965, 6.411], [8.324, 6.489, 8.427], [2.887, 10.005, 9.453]]}}, "structure_relaxed_by_dft": {"cubic_cell_side_angstrom": 10.568, "positions_angstrom": {"La": [[1.074, 5.194, 5.629], [1.055, 6.508, 9.607], [4.282, 2.763, 4.391]], "O": [[4.896, 9.542, 9.658], [7.217, 8.611, 0.289], [2.3, 2.508, 5.918], [9.729, 4.929, 9.335], [4.893, 6.916, 7.282], [3.211, 1.72, 10.227], [9.777, 5.991, 3.955], [6.492, 5.503, 9.862], [0.329, 5.572, 1.533], [2.736, 6.159, 1.49], [9.547, 7.673, 10.025], [5.811, 7.688, 5.027], [9.812, 9.869, 4.334], [6.363, 2.757, 9.38], [0.961, 3.1, 8.81], [9.987, 9.351, 6.872], [10.488, 1.228, 6.161], [5.652, 0.676, 4.553], [7.625, 8.78, 3.46], [8.296, 0.78, 2.933], [1.961, 3.669, 0.98], [7.632, 7.155, 6.474], [1.575, 8.538, 8.297], [6.773, 8.198, 8.406], [4.445, 3.962, 0.611], [5.984, 0.209, 1.742], [3.905, 4.838, 5.687], [1.405, 7.989, 5.624], [2.261, 0.678, 7.626], [5.924, 9.621, 6.649], [8.694, 4.265, 2.265], [9.444, 9.286, 1.661], [8.039, 0.521, 5.953], [8.566, 6.809, 1.734], [4.392, 7.931, 1.919], [8.859, 2.365, 8.694], [6.031, 1.897, 6.712], [7.262, 4.542, 7.644], [7.949, 1.757, 0.605], [6.317, 5.343, 2.769], [4.684, 4.382, 8.191], [7.258, 0.201, 9.186], [3.573, 2.14, 2.393], [1.922, 4.591, 3.542], [3.756, 9.082, 4.677], [2.21, 8.437, 0.396], [1.736, 10.528, 4.997], [2.507, 5.548, 7.731], [6.531, 2.692, 2.612], [7.484, 4.11, 4.638], [9.944, 3.934, 6.887], [10.473, 6.801, 7.383], [1.889, 8.366, 3.056]], "Si": [[7.104, 1.289, 1.928], [1.583, 1.063, 6.183], [4.044, 5.55, 7.121], [2.217, 9.005, 4.569], [9.56, 10.489, 5.81], [7.279, 4.051, 3.036], [9.532, 5.66, 2.397], [1.759, 4.894, 1.999], [6.126, 7.935, 6.674], [8.714, 8.138, 0.751], [6.205, 4.277, 8.837], [8.793, 9.816, 3.066], [6.314, 0.469, 6.01], [7.609, 1.731, 9.609], [3.38, 2.771, 0.928], [0.593, 8.235, 7.055], [2.784, 7.846, 1.783], [10.047, 3.585, 8.503], [6.477, 9.34, 9.534]], "Y": [[5.197, 5.899, 1.018], [5.425, 9.33, 3.39], [7.541, 6.715, 4.383], [2.922, 2.786, 8.274], [8.019, 2.942, 6.372], [8.301, 6.478, 8.429], [2.875, 10.015, 9.488]]}}, "run_times": ["a learned potential's quench at 7 K/ps in LAMMPS, 4 melts to a run, 4 runs (401 atoms): 3,015 to 4,634 s each on 4 vCPUs (AMD EPYC).", "a learned potential's quench of 6 small cells in LAMMPS (79 atoms): 247 s on 4 vCPUs (AMD EPYC).", "r²SCAN relaxation, 6 runs (79 to 82 atoms): 30 to 116 s each on 16 vCPUs (AMD EPYC, Intel Xeon).", "r²SCAN single point, 6 runs (79 to 82 atoms): 6 to 13 s each on 16 vCPUs (AMD EPYC, Intel Xeon).", "HSE06 single point, 6 runs (79 to 82 atoms): 16 to 27 s each on 16 vCPUs (AMD EPYC, Intel Xeon)."]}